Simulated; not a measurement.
{"material": "amorphous As₂₈Sb₁₁Ge₆Se₄₃.₅Te₁₁.₆", "family": "chalcogenide glasses", "design": {"Ge": 6, "As": 28, "Sb": 11, "Si": 0, "Ga": 0, "chalcogens": {"Se": 79, "Te": 21}}, "nominal_atomic_percent": {"As": 28, "Sb": 11, "Ge": 6, "Se": 43.45, "Te": 11.55}, "method": "One small cell of this glass, which a learned potential quenched from the melt. r²SCAN-D3 in the DFT code relaxed the atoms without spin, in a cell whose volume the potential had set, and HSE06 was run on the result. A gap lies between a cell's highest filled and lowest empty levels at Γ. The gap without tail states leaves about four orbitals per hundred atoms out of each band. The formation energy is from the elements' crystals, with no correction. The quench is many orders of magnitude faster than any real melt's, and the glass has no hydrogen or pores, so a deposited film may be denser or lighter. This composition may crystallise or unmix when it is really melted. In tests r²SCAN-D3 lowered the potential's resting cells by 20 to 75 meV/atom, so the potential's structures are approximate.", "check_against_measurements": "None of these values has been checked against measurements.", "atoms_in_the_cell": {"As": 23, "Ge": 5, "Sb": 9, "Se": 35, "Te": 9}, "shows_crystalline_order": false, "formation_energy_ev_per_atom": -0.049, "r2scan_gap_ev": 0.98, "r2scan_gap_without_tail_states_ev": 1.452, "hse06_gap_ev": 1.386, "hse06_gap_without_tail_states_ev": 1.867, "relaxation": {"converged": true, "steps": 28, "energy_change_ev": -3.677, "largest_force_left_ev_per_angstrom": 0.054}, "structure_from_the_learned_potential": {"cubic_cell_side_angstrom": 13.612, "positions_angstrom": {"As": [[5.016, 4.158, 11.069], [4.214, 3.157, 13.231], [2.532, 4.361, 2.912], [0.502, 5.966, 3.137], [5.159, 13.547, 3.273], [10.424, 3.021, 9.526], [2.523, 8.591, 3.446], [11.372, 10.894, 10.976], [1.983, 1.922, 2.631], [1.959, 6.517, 6.296], [6.771, 0.067, 5.194], [8.472, 5.152, 5.859], [4.788, 9.744, 11.433], [8.646, 11.045, 5.129], [3.748, 5.247, 0.918], [11.585, 1.564, 12.523], [8.118, 4.056, 9.291], [13.534, 1.86, 4.066], [6.814, 0.633, 0.14], [0.226, 11.182, 10.45], [5.119, 12.441, 13.176], [7.883, 8.105, 7.273], [6.591, 11.217, 8.261]], "Ge": [[9.986, 0.142, 1.76], [6.228, 6.318, 11.34], [2.97, 10.533, 1.081], [11.821, 12.38, 3.839], [8.963, 8.397, 13.176]], "Sb": [[7.45, 5.024, 0.939], [2.024, 9.894, 5.76], [11.811, 7.359, 10.406], [1.861, 5.542, 12.662], [3.966, 13.359, 10.673], [0.313, 0.803, 8.994], [9.952, 7.241, 2.817], [12.438, 4.478, 6.514], [4.216, 3.101, 6.192]], "Se": [[2.837, 1.097, 8.569], [0.229, 13.145, 4.79], [11.889, 12.355, 1.45], [8.834, 11.647, 7.455], [7.717, 5.994, 3.437], [7.015, 2.838, 11.062], [3.641, 8.172, 6.796], [8.839, 9.337, 1.817], [0.954, 9.94, 2.209], [9.995, 2.242, 0.638], [10.086, 0.959, 10.712], [9.821, 6.05, 0.423], [6.318, 7.204, 13.569], [5.979, 1.84, 2.076], [7.274, 9.072, 5.149], [0.55, 13.413, 11.399], [9.934, 6.915, 6.63], [3.055, 12.871, 0.645], [10.867, 9.428, 9.149], [5.017, 7.818, 9.971], [8.021, 12.501, 1.282], [12.118, 4.78, 3.908], [6.542, 6.117, 6.888], [8.489, 6.087, 10.537], [0.843, 2.829, 6.06], [4.414, 4.885, 4.3], [3.33, 1.076, 4.502], [4.508, 9.796, 2.725], [2.887, 9.084, 12.791], [3.532, 10.941, 9.746], [0.014, 11.942, 8.189], [10.159, 0.481, 4.114], [0.136, 8.125, 6.041], [1.976, 2.951, 12.358], [6.714, 2.317, 6.052]], "Te": [[13.255, 5.359, 0.727], [10.624, 2.346, 6.921], [1.52, 5.508, 8.732], [11.879, 8.981, 12.747], [0.925, 7.937, 9.877], [6.606, 13.457, 9.657], [12.067, 3.988, 11.541], [4.972, 12.213, 6.429], [11.161, 10.136, 4.971]]}}, "structure_relaxed_by_dft": {"cubic_cell_side_angstrom": 13.612, "positions_angstrom": {"As": [[5.078, 3.482, 11.623], [4.374, 3.084, 0.396], [2.552, 4.468, 3.009], [0.352, 5.975, 3.193], [5.991, 0.863, 3.657], [10.393, 3.417, 9.195], [2.125, 8.829, 3.575], [11.125, 10.928, 10.627], [2.404, 1.962, 2.707], [1.719, 6.691, 6.288], [6.897, 0.453, 5.919], [7.975, 4.568, 6.84], [4.84, 9.306, 11.567], [8.72, 11.05, 4.964], [3.802, 5.377, 1.085], [11.948, 1.679, 12.14], [7.939, 3.865, 9.263], [0.072, 1.874, 3.618], [6.601, 0.696, 0.296], [13.478, 11.138, 9.863], [5.337, 12.295, 13.135], [7.927, 7.902, 7.293], [6.965, 10.941, 8.188]], "Ge": [[10.189, 0.667, 1.169], [6.025, 5.876, 11.501], [2.861, 10.544, 1.089], [11.74, 12.647, 3.331], [8.824, 8.431, 13.085]], "Sb": [[7.744, 5.037, 0.933], [1.688, 10.09, 5.916], [11.673, 7.217, 10.641], [1.905, 5.041, 12.677], [4.703, 13.099, 10.671], [0.12, 0.853, 8.662], [9.49, 7.662, 2.996], [12.162, 4.597, 6.048], [3.446, 2.692, 6.794]], "Se": [[2.604, 0.472, 8.002], [0.114, 13.264, 4.477], [12.119, 12.866, 0.976], [9.169, 11.434, 7.277], [7.555, 5.947, 3.304], [7.037, 2.068, 11.892], [3.405, 8.352, 6.826], [8.426, 9.566, 1.62], [0.732, 10.15, 2.065], [10.561, 2.808, 0.297], [10.446, 1.262, 10.249], [9.993, 6.384, 0.506], [6.344, 7.102, 13.515], [7.062, 2.848, 3.401], [7.684, 8.841, 4.975], [0.488, 13.228, 10.939], [9.746, 6.304, 7.034], [3.117, 12.783, 0.373], [10.684, 9.094, 9.108], [4.46, 7.279, 10.289], [8.583, 12.985, 13.584], [11.846, 4.767, 3.488], [6.204, 6.288, 7.089], [8.202, 5.92, 10.483], [0.573, 2.898, 5.729], [3.97, 4.948, 4.734], [3.622, 1.098, 4.624], [4.204, 9.929, 2.944], [2.89, 8.921, 12.959], [3.893, 10.755, 9.861], [12.866, 12.117, 7.753], [9.938, 0.606, 3.547], [13.483, 8.311, 6.491], [2.088, 2.525, 13.297], [5.964, 2.134, 7.355]], "Te": [[0.075, 6.466, 0.674], [10.369, 2.504, 6.719], [1.469, 5.392, 8.613], [11.831, 9.282, 12.598], [0.831, 7.565, 10.181], [7.385, 12.899, 9.855], [13.215, 3.613, 11.017], [5.456, 11.932, 6.264], [11.252, 10.383, 4.47]]}}, "run_times": ["a learned potential's quench at 0.5 K/ps in LAMMPS, 4 melts to a run, 4 runs (399 to 400 atoms): 6,671 to 8,291 s each on 4 vCPUs (AMD EPYC).", "a learned potential's quench of 6 small cells in LAMMPS (81 atoms): 256 s on 4 vCPUs (AMD EPYC).", "r²SCAN-D3 relaxation, 6 runs (81 to 83 atoms): 103 to 499 s each on 16 vCPUs (AMD EPYC).", "r²SCAN-D3 single point, 6 runs (81 to 83 atoms): 12 to 20 s each on 16 vCPUs (AMD EPYC, Intel Xeon).", "HSE06 single point, 6 runs (81 to 83 atoms): 31 to 59 s each on 16 vCPUs (AMD EPYC, Intel Xeon)."]}